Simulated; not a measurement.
{"formula": "Na5OsO4N", "space_group": "Cmcm", "property": "magnetic ground state among collinear orders", "method": {"name": "r²SCAN", "program": "dft", "known_error": "On insulators without a U in our tests, it told rightly whether a magnet has a net moment or is an antiferromagnet in 124 of 135, missed measured ordered moments by 0.4 μB on average, and gave an order to 9 of 22 that really have none. Its competing phases and elements may have used any of our builds. Put on one zero, their energies agreed within 0.13 meV per atom in nine of ten, but about one magnetic run in fifty ended in another state."}, "notes": ["The values leave out spin–orbit coupling.", "The gap in r²SCAN is typically 20 to 30% too narrow, by our tests."], "values": {"magnetic_order": "none", "kind_of_order_is_decided_in_this_method": true, "net_moment_μB_per_formula_unit": 0.0}, "structure": {"cell": {"a": 9.698, "b": 5.797, "c": 10.642}, "sites": [["Na", "4a", 0, 0, 0], ["Na", "8e", 0.3073, 0, 0], ["Na", "8g", 0.1932, 0.1278, 0.25], ["Os", "4c", 0, 0.6895, 0.25], ["O", "16h", 0.1385, 0.1973, 0.6276], ["N", "4c", 0, 0.399, 0.25]], "relaxed_in": "r²SCAN", "starting_structure": "a guess, made by putting other elements into another crystal's structure, and relaxing or resizing it with learned potentials"}, "ground_state": {"method": "r²SCAN", "program": "dft", "energy_above_hull_meV_per_atom": 0}, "notes_on_the_results": {"notes": ["No moments survive from a start with parallel spins."]}}